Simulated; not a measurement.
{"formula": "Ra2GdTaO6", "space_group": "Fm-3m", "property": "band gap", "method": {"name": "HSE06, without phonons or spin–orbit coupling, but for the values that name the coupling", "program": "dft", "known_error": "In our tests on 35 oxides of early transition metals to which it gave over 4 eV, HSE06's gap was always wider than the measured one, mostly an edge of absorption, by 1.0 eV on average."}, "notes": ["That is with the moments along c, and is only an estimate, since a magnet's band edges may be other states in the two methods.", "Coordinates of k are in the reciprocal axes of the conventional cell.", "The remaining notes are on the crystal's structure and ground state.", "Nearly all the compounds of Ra from which the hull is built are copies of like elements' compounds, so a missing competing phase is likelier than usual.", "r²SCAN can choose the wrong magnetic order, or give one to a crystal that really has none."], "caution": "The crystal's structure or ground state is in some doubt; see the notes after the results.", "structure": {"cell": {"a": 8.595}, "sites": [["Ra", "8c", 0.25, 0.25, 0.25], ["Gd", "4a", 0, 0, 0], ["Ta", "4b", 0.5, 0.5, 0.5], ["O", "24e", 0.2669, 0, 0]], "relaxed_in": "r²SCAN", "starting_structure": "a guess, made by putting other elements into another crystal's structure, with its cell estimated from like compounds, by learned potentials and a fit to DFT's volumes"}, "values": {"band_gap_eV": 4.95, "gap_type": "direct", "valence_top_at": "Γ", "conduction_bottom_at": "Γ", "least_direct_gap_eV": 4.95, "band_gap_with_spin_orbit_eV": 4.82}, "ground_state": {"method": "r²SCAN", "program": "dft", "energy_above_hull_meV_per_atom": 0, "band_gap_eV": 3.85, "band_gap_with_spin_orbit_eV": 3.72, "magnetic_order": "ferromagnetic", "kind_of_order_is_decided_in_this_method": false}, "notes_on_the_results": {"notes": ["Both edges belong to the majority spin.", "The conduction bands are as low at a point near k = (0.64, 0, 0), to within 0.01 eV.", "The gap with spin–orbit coupling is HSE06's, less the 0.13 eV that the coupling takes from the gap in r²SCAN on this structure.", "The remaining notes are on the crystal's structure and ground state.", "The magnetic order is undecided, since the lowest states are too close to rank with confidence.", "The gap depends on the order: in r²SCAN and on the same k-points, another state, with opposed spins and no net moment, has a gap that is 0.09 eV wider."]}, "run_times": {"this_property": ["HSE06 single point with band energies (10 atoms, 3×3×3 k-mesh, bands at 4 k-points, spin-polarised): 25 s on 16 vCPUs (Intel Xeon)."]}}